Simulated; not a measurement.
{"material": "P6₃mc AlN(10-10) on R-3 CaMgC₂O₆(10-14)", "family": "junctions of semiconductors and insulators", "design": {"substrate": "CaMgC2O6", "film": "AlN", "fit": 1}, "method": "One abrupt interface between two stoichiometric slabs in vacuum, at 0 K, with the film strained to the substrate. Indices are on the axes of each space group's standard setting. Each crystal was relaxed beforehand in r²SCAN+rVV10 in VASP. The learned potential PET-MAD ranked its faces and endings, and with D3 chose the arrangement, and but for magnetic metals and some other magnets set the film's thinning and inner displacements and each slab's far face, which DFT holds as they are. r²SCAN+rVV10 in our DFT code (PAW, 480 eV, dipole correction) relaxed up to 6 Å on each side of the interface, and the same atoms of each slab alone, for up to three pairs of endings. The values are those of the pair with the highest work of separation less the cost of its two cuts, which is the potential's less what the bare slabs gain in DFT. Band edges are those of the unstrained bulk crystals in HSE06, plus any spin–orbit shift from r²SCAN in VASP, lined up by the atoms' potentials in each slab's middle, and followed to the interface along any field there.", "check_against_measurements": {"summary": "The valence offsets were compared with published measurements on 103 pairs, whatever face was measured, and the conduction offsets on 40, many of them derived from measured gaps. They were 0.91 and 0.93 eV off (root mean square). Half of the valence offsets were within 0.38 eV, but 19 missed by over 1 eV, and the worst by 3.9 eV. Sorted afterwards, those with a face that is said to be made neutral by a partly filled plane, or with a warning of a field, did no better than predicting no change, and those with a gap of over 6 eV were about 1.2 eV off. The work and the dipole are unchecked. About a fifth of the library was added after this comparison: most of its magnets, ordered alloys and semimetals, every crystal of over 24 atoms, and those with Pr, Nd or a noble gas.", "properties": {"valence offset": {"bar": "missed, with a mean error in a change of 0.92 eV, against a bar of 0.35 and 1.76 for predicting no change", "least_change_taken_as_resolved": "0.95 eV"}, "conduction offset": {"bar": "missed, with a mean error in a change of 0.70 eV, against a bar of 0.35 and 1.42 for predicting no change", "least_change_taken_as_resolved": "0.95 eV"}}}, "known_limit": "Our DFT code often warns that a k-mesh, which is shifted off Γ, lacks the crystal's symmetry. For 107 bulk crystals with that warning, the HSE06 gaps were within 0.1 eV of VASP's. Its effect on the slabs is untested.", "warnings": ["Nothing tests how far the two crystals would react in time, or whether this interface could be grown. Other faces, endings or oxygen contents can give very different values."], "caution": "Some of these results are doubtful; see the notes after them.", "substrate": {"formula": "CaMgC2O6", "space_group": "R-3", "lattice_lengths_A": [4.799, 4.799, 15.788], "face": "(10-14)", "cells_in_the_ending": 1, "outer_planes_before_relaxing": "O₂, CaMgC₂O₂ at 0.9 Å, O₂ at 1.7 Å, O₂ at 3.0 Å", "on_the_relaxed_bare_face": "each element's outermost atom lies at a depth of 0.0 Å for O, 0.6 Å for C, 0.8 Å for Ca and 0.9 Å for Mg", "hse06_gap_eV": 7.2, "r2scan_rvv10_gap_without_spin_orbit_coupling_eV": 5.84, "spin_orbit_coupling_included": false, "bare_ionisation_energy_eV": 7.97, "bare_electron_affinity_eV": 0.77}, "film": {"formula": "AlN", "space_group": "P6_3mc", "lattice_lengths_A": [3.102, 3.102, 4.972], "face": "(10-10)", "cells_in_the_ending": 1, "outer_planes_before_relaxing": "AlN, AlN at 0.9 Å, AlN at 2.7 Å", "on_the_relaxed_bare_face": "each element's outermost atom lies at a depth of 0.0 Å for N and 0.2 Å for Al", "note": "The lattice lengths are the unstrained crystal's, and the bare levels the strained film's.", "hse06_gap_eV": 5.64, "r2scan_rvv10_gap_without_spin_orbit_coupling_eV": 4.88, "spin_orbit_coupling_included": false, "bare_ionisation_energy_eV": 6.76, "bare_electron_affinity_eV": 1.12}, "fit": "5 cells of AlN(10-10) on 2 of CaMgC₂O₆(10-14), with [0001] along [1-210], in 73.4 Å² and 280 atoms; the film is strained by −1.4% and −3.5% in the plane and +1.6% along its normal", "values": {"valence_offset_eV": 2.01, "conduction_offset_eV": 0.46, "work_of_separation_J_per_m2": 1.8, "shortest_distance_across_A": 1.88, "interface_dipole_eV": 0.81, "alignment": "staggered (type II), with the lower conduction edge in CaMgC₂O₆ and the higher valence edge in AlN"}, "standard_errors": {}, "definitions": {"valence_offset_eV": "The film's valence edge less the substrate's.", "conduction_offset_eV": "The film's conduction edge less the substrate's.", "work_of_separation_J_per_m2": "The energy to part the interface into two relaxed slabs, with the film still strained.", "shortest_distance_across_A": "The shortest distance between an atom of the substrate and one of the film.", "interface_dipole_eV": "How far joining raises the film's levels against the substrate's, from where a common vacuum level puts them."}, "search": ["the learned potential PET-MAD, with D3's dispersion, relaxed 32 placings, and has a work of separation of 1.86 J/m² for this one", "CaMgC₂O₆ ends, before relaxing and in one cell of its face, in O₂, CaMgC₂O₂ at 0.9 Å, O₂ at 1.7 Å, O₂ at 3.0 Å", "AlN ends, before relaxing and in one cell of its face, in AlN, AlN at 0.9 Å, AlN at 2.7 Å"], "other_endings": [], "bonding": "shortest distance across 1.88 Å (Al–O, the film's atom first); contacts within 1.17 times their covalent radii and 0.7 Å of both atoms' shortest: Al–O 6.8 per nm² at 1.88–2.05 Å, N–Mg 2.7 per nm² at 2.18–2.22 Å, N–Ca 4.1 per nm² at 2.42–2.70 Å, Al–Ca 1.4 per nm² at 3.06 Å", "structure": {"cell_A": [[4.799, 0.0, 0.0], [0.0, 15.284, 0.0], [0.0, 0.0, 51.2]], "symbols": "O O C O Ca Mg O C O O O O C O Ca Mg O C O O O O C O Ca Mg O C O O O O C O Ca Mg O C O O O O C O Ca Mg O C O O O O C O Ca Mg O C O O O O C O Ca Mg O C O O O O C O Ca Mg O C O O O O C O Ca Mg O C O O O O C O Ca Mg O C O O O O C O Ca Mg O C O O O O C O Ca Mg O C O O O O C O Ca Mg O C O O O O C O Ca Mg O C O O Al N Al N Al N Al N Al N Al N Al N Al N Al N Al N Al N Al N Al N Al N Al N Al N Al N Al N Al N Al N Al N Al N Al N Al N Al N Al N Al N Al N Al N Al N Al N Al N Al N Al N Al N Al N Al N Al N Al N Al N Al N Al N Al N Al N Al N Al N Al N Al N Al N Al N Al N Al N Al N Al N Al N Al N Al N Al N Al N Al N Al N Al N Al N Al N Al N Al N Al N Al N Al N Al N", "substrate_atoms": 140, "positions_from_the_learned_potential_A": [[1.96, 5.86, 6.78], [3.33, 2.17, 6.92], [2.48, 6.81, 7.43], [1.22, 2.72, 7.44], [0.04, 4.79, 7.57], [0.03, 1.05, 7.69], [3.77, 6.94, 7.46], [2.5, 2.84, 7.61], [1.75, 7.63, 8.12], [2.93, 3.7, 8.48], [4.31, 1.31, 9.62], [0.77, 5.15, 9.77], [0.02, 2.21, 10.38], [3.53, 5.79, 10.38], [2.37, 0.21, 10.41], [2.41, 4.05, 10.42], [1.29, 2.31, 10.47], [0.0, 5.87, 10.5], [4.05, 2.96, 11.08], [0.52, 6.71, 11.32], [1.89, 4.35, 12.41], [3.17, 0.5, 12.66], [2.4, 5.22, 13.21], [1.12, 1.14, 13.27], [4.8, 3.23, 13.3], [4.8, 7.05, 13.3], [3.68, 5.32, 13.33], [2.4, 1.24, 13.38], [1.63, 5.96, 13.94], [2.91, 2.11, 14.19], [4.29, 7.36, 15.27], [0.77, 3.51, 15.52], [4.8, 0.59, 16.07], [3.52, 4.15, 16.13], [2.4, 6.24, 16.16], [2.4, 2.42, 16.16], [1.28, 0.69, 16.19], [4.8, 4.25, 16.25], [4.03, 1.33, 16.8], [0.51, 5.12, 17.05], [1.89, 2.74, 18.13], [3.17, 6.53, 18.38], [2.4, 3.61, 18.94], [1.12, 7.17, 18.99], [4.8, 1.61, 19.02], [4.8, 5.44, 19.02], [3.68, 3.7, 19.05], [2.4, 7.27, 19.11], [1.63, 4.34, 19.66], [2.91, 0.49, 19.91], [4.31, 5.69, 21.04], [0.92, 2.06, 21.29], [4.75, 6.55, 21.89], [3.65, 2.58, 21.88], [2.41, 4.52, 21.84], [2.48, 0.76, 21.85], [1.21, 6.58, 22.2], [0.12, 2.68, 22.07], [3.95, 7.33, 22.51], [0.59, 3.48, 22.99], [1.83, 1.0, 23.71], [3.65, 5.26, 24.3], [2.43, 1.67, 24.58], [1.79, 4.76, 25.44], [4.78, 15.13, 25.04], [0.04, 3.55, 25.15], [3.65, 2.01, 24.5], [2.66, 5.63, 25.0], [1.72, 1.97, 25.65], [2.49, 6.88, 25.31], [1.96, 13.5, 6.78], [3.33, 9.82, 6.92], [2.48, 14.45, 7.43], [1.22, 10.36, 7.44], [0.04, 12.43, 7.57], [0.03, 8.69, 7.69], [3.77, 14.59, 7.46], [2.5, 10.48, 7.61], [1.75, 15.28, 8.12], [2.93, 11.34, 8.48], [4.31, 8.95, 9.62], [0.77, 12.79, 9.77], [0.02, 9.85, 10.38], [3.53, 13.43, 10.38], [2.37, 7.85, 10.41], [2.41, 11.69, 10.42], [1.29, 9.96, 10.47], [0.0, 13.51, 10.5], [4.05, 10.6, 11.08], [0.52, 14.35, 11.32], [1.89, 11.99, 12.41], [3.17, 8.14, 12.66], [2.4, 12.86, 13.21], [1.12, 8.78, 13.27], [4.8, 10.87, 13.3], [4.8, 14.69, 13.3], [3.68, 12.96, 13.33], [2.4, 8.88, 13.38], [1.63, 13.6, 13.94], [2.91, 9.75, 14.19], [4.29, 15.01, 15.27], [0.77, 11.16, 15.52], [4.8, 8.23, 16.07], [3.52, 11.8, 16.13], [2.4, 13.89, 16.16], [2.4, 10.06, 16.16], [1.28, 8.33, 16.19], [4.8, 11.89, 16.25], [4.03, 8.97, 16.8], [0.51, 12.76, 17.05], [1.89, 10.38, 18.13], [3.17, 14.17, 18.38], [2.4, 11.25, 18.94], [1.12, 14.81, 18.99], [4.8, 9.26, 19.02], [4.8, 13.08, 19.02], [3.68, 11.35, 19.05], [2.4, 14.91, 19.11], [1.63, 11.99, 19.66], [2.91, 8.14, 19.91], [4.26, 13.39, 21.03], [0.7, 9.48, 21.23], [0.02, 14.24, 21.83], [3.46, 10.16, 21.79], [2.36, 12.23, 21.89], [2.34, 8.44, 21.86], [1.31, 14.33, 21.84], [4.74, 10.23, 21.95], [4.1, 14.95, 22.6], [0.43, 11.08, 22.76], [1.74, 8.9, 23.78], [3.13, 12.54, 24.22], [2.46, 9.59, 24.55], [0.95, 12.97, 24.45], [0.08, 7.46, 24.7], [4.76, 11.25, 24.91], [3.72, 9.53, 24.53], [2.17, 13.21, 24.7], [1.86, 10.39, 25.41], [2.39, 14.25, 25.46], [0.22, 15.28, 44.2], [1.97, 15.28, 44.42], [2.48, 13.75, 43.58], [4.35, 13.75, 43.49], [0.12, 13.75, 41.66], [1.98, 13.75, 41.71], [2.49, 12.22, 40.79], [4.37, 12.22, 40.77], [0.1, 15.28, 38.97], [1.97, 15.28, 38.98], [2.5, 13.75, 38.05], [4.37, 13.75, 38.04], [0.1, 13.75, 36.24], [1.97, 13.75, 36.25], [2.5, 12.22, 35.32], [4.37, 12.22, 35.31], [0.1, 15.28, 33.51], [1.97, 15.28, 33.52], [2.5, 13.75, 32.59], [4.37, 13.75, 32.58], [0.1, 13.73, 30.78], [1.98, 13.73, 30.79], [2.52, 12.21, 29.84], [4.39, 12.21, 29.83], [0.09, 0.02, 28.13], [1.95, 0.03, 28.13], [2.62, 13.83, 27.27], [4.43, 13.81, 27.19], [0.22, 3.05, 44.2], [1.97, 3.05, 44.42], [2.48, 1.52, 43.58], [4.35, 1.52, 43.49], [0.12, 1.52, 41.66], [1.98, 1.52, 41.71], [2.49, 15.28, 40.79], [4.37, 15.28, 40.77], [0.1, 3.05, 38.97], [1.97, 3.05, 38.98], [2.5, 1.52, 38.05], [4.37, 1.52, 38.04], [0.1, 1.52, 36.24], [1.97, 1.52, 36.25], [2.5, 15.28, 35.32], [4.37, 15.28, 35.31], [0.1, 3.05, 33.51], [1.97, 3.05, 33.52], [2.5, 1.52, 32.59], [4.37, 1.52, 32.58], [0.09, 1.53, 30.8], [1.95, 1.52, 30.82], [2.5, 15.28, 29.91], [4.36, 15.28, 29.93], [0.02, 3.02, 28.1], [1.89, 3.07, 28.18], [2.5, 1.58, 27.31], [4.3, 1.5, 27.23], [0.22, 6.1, 44.2], [1.97, 6.11, 44.42], [2.48, 4.58, 43.58], [4.35, 4.58, 43.49], [0.12, 4.58, 41.66], [1.98, 4.58, 41.71], [2.49, 3.05, 40.79], [4.37, 3.05, 40.77], [0.1, 6.11, 38.97], [1.97, 6.11, 38.98], [2.5, 4.58, 38.05], [4.37, 4.58, 38.04], [0.1, 4.58, 36.24], [1.97, 4.58, 36.25], [2.5, 3.05, 35.32], [4.37, 3.05, 35.31], [0.1, 6.11, 33.51], [1.97, 6.11, 33.52], [2.5, 4.58, 32.59], [4.37, 4.58, 32.58], [0.09, 4.59, 30.79], [1.96, 4.6, 30.82], [2.48, 3.06, 29.94], [4.34, 3.06, 29.91], [0.09, 6.07, 27.99], [1.97, 6.09, 28.12], [2.48, 4.54, 27.3], [4.3, 4.5, 27.08], [0.22, 9.16, 44.2], [1.97, 9.16, 44.42], [2.48, 7.63, 43.58], [4.35, 7.63, 43.49], [0.12, 7.63, 41.66], [1.98, 7.63, 41.71], [2.49, 6.11, 40.79], [4.37, 6.1, 40.77], [0.1, 9.16, 38.97], [1.97, 9.16, 38.98], [2.5, 7.63, 38.05], [4.37, 7.63, 38.04], [0.1, 7.63, 36.24], [1.97, 7.64, 36.25], [2.5, 6.11, 35.32], [4.37, 6.11, 35.31], [0.1, 9.16, 33.51], [1.97, 9.16, 33.52], [2.5, 7.63, 32.59], [4.37, 7.63, 32.58], [0.1, 7.65, 30.75], [1.98, 7.65, 30.79], [2.51, 6.11, 29.9], [4.38, 6.1, 29.83], [0.12, 9.19, 27.93], [2.01, 9.12, 27.99], [2.62, 7.55, 27.22], [4.45, 7.61, 27.07], [0.22, 12.22, 44.2], [1.97, 12.22, 44.42], [2.48, 10.69, 43.58], [4.35, 10.69, 43.49], [0.12, 10.69, 41.66], [1.98, 10.69, 41.71], [2.49, 9.16, 40.79], [4.37, 9.16, 40.77], [0.1, 12.22, 38.97], [1.97, 12.22, 38.98], [2.5, 10.69, 38.05], [4.37, 10.69, 38.04], [0.1, 10.69, 36.24], [1.97, 10.69, 36.25], [2.5, 9.16, 35.32], [4.37, 9.16, 35.31], [0.1, 12.22, 33.51], [1.97, 12.22, 33.52], [2.5, 10.69, 32.59], [4.37, 10.69, 32.58], [0.11, 10.69, 30.76], [1.99, 10.68, 30.77], [2.52, 9.16, 29.83], [4.4, 9.17, 29.79], [0.12, 12.25, 27.99], [2.0, 12.23, 27.99], [2.58, 10.68, 27.14], [4.4, 10.75, 27.04]], "relaxed_positions_A": [[1.96, 5.86, 6.78], [3.33, 2.17, 6.92], [2.48, 6.81, 7.43], [1.22, 2.72, 7.44], [0.04, 4.79, 7.57], [0.03, 1.05, 7.69], [3.77, 6.94, 7.46], [2.5, 2.84, 7.61], [1.75, 7.63, 8.12], [2.93, 3.7, 8.48], [4.31, 1.31, 9.62], [0.77, 5.15, 9.77], [0.02, 2.21, 10.38], [3.53, 5.79, 10.38], [2.37, 0.21, 10.41], [2.41, 4.05, 10.42], [1.29, 2.31, 10.47], [0.0, 5.87, 10.5], [4.05, 2.96, 11.08], [0.52, 6.71, 11.32], [1.89, 4.35, 12.41], [3.17, 0.5, 12.66], [2.4, 5.22, 13.21], [1.12, 1.14, 13.27], [4.8, 3.23, 13.3], [4.8, 7.05, 13.3], [3.68, 5.32, 13.33], [2.4, 1.24, 13.38], [1.63, 5.96, 13.94], [2.91, 2.11, 14.19], [4.29, 7.36, 15.27], [0.77, 3.51, 15.52], [4.8, 0.59, 16.07], [3.52, 4.15, 16.13], [2.4, 6.24, 16.16], [2.4, 2.42, 16.16], [1.28, 0.69, 16.19], [4.8, 4.25, 16.25], [4.03, 1.33, 16.8], [0.51, 5.12, 17.05], [1.89, 2.74, 18.13], [3.17, 6.53, 18.38], [2.4, 3.61, 18.94], [1.12, 7.17, 18.99], [4.8, 1.61, 19.02], [4.8, 5.44, 19.02], [3.68, 3.7, 19.05], [2.4, 7.27, 19.11], [1.63, 4.34, 19.66], [2.91, 0.49, 19.91], [4.28, 5.7, 21.03], [0.93, 2.07, 21.28], [4.75, 6.57, 21.85], [3.66, 2.58, 21.87], [2.4, 4.53, 21.87], [2.48, 0.77, 21.86], [1.22, 6.62, 22.13], [0.12, 2.69, 22.07], [3.97, 7.38, 22.46], [0.59, 3.47, 23.0], [1.82, 0.98, 23.7], [3.59, 5.3, 24.26], [2.42, 1.65, 24.59], [1.86, 4.67, 25.51], [4.79, 15.16, 25.09], [0.01, 3.55, 25.17], [3.63, 2.03, 24.51], [2.61, 5.6, 25.0], [1.72, 1.9, 25.67], [2.35, 6.84, 25.32], [1.96, 13.5, 6.78], [3.33, 9.82, 6.92], [2.48, 14.45, 7.43], [1.22, 10.36, 7.44], [0.04, 12.43, 7.57], [0.03, 8.69, 7.69], [3.77, 14.59, 7.46], [2.5, 10.48, 7.61], [1.75, 15.28, 8.12], [2.93, 11.34, 8.48], [4.31, 8.95, 9.62], [0.77, 12.79, 9.77], [0.02, 9.85, 10.38], [3.53, 13.43, 10.38], [2.37, 7.85, 10.41], [2.41, 11.69, 10.42], [1.29, 9.96, 10.47], [0.0, 13.51, 10.5], [4.05, 10.6, 11.08], [0.52, 14.35, 11.32], [1.89, 11.99, 12.41], [3.17, 8.14, 12.66], [2.4, 12.86, 13.21], [1.12, 8.78, 13.27], [4.8, 10.87, 13.3], [4.8, 14.69, 13.3], [3.68, 12.96, 13.33], [2.4, 8.88, 13.38], [1.63, 13.6, 13.94], [2.91, 9.75, 14.19], [4.29, 15.01, 15.27], [0.77, 11.16, 15.52], [4.8, 8.23, 16.07], [3.52, 11.8, 16.13], [2.4, 13.89, 16.16], [2.4, 10.06, 16.16], [1.28, 8.33, 16.19], [4.8, 11.89, 16.25], [4.03, 8.97, 16.8], [0.51, 12.76, 17.05], [1.89, 10.38, 18.13], [3.17, 14.17, 18.38], [2.4, 11.25, 18.94], [1.12, 14.81, 18.99], [4.8, 9.26, 19.02], [4.8, 13.08, 19.02], [3.68, 11.35, 19.05], [2.4, 14.91, 19.11], [1.63, 11.99, 19.66], [2.91, 8.14, 19.91], [4.26, 13.39, 21.02], [0.69, 9.5, 21.22], [0.02, 14.24, 21.82], [3.45, 10.17, 21.77], [2.36, 12.25, 21.91], [2.33, 8.45, 21.85], [1.3, 14.33, 21.83], [4.72, 10.25, 21.93], [4.1, 14.97, 22.6], [0.41, 11.11, 22.74], [1.69, 8.9, 23.78], [3.11, 12.54, 24.24], [2.42, 9.61, 24.54], [0.93, 12.99, 24.44], [-0.02, 7.53, 24.68], [4.73, 11.27, 24.94], [3.68, 9.56, 24.5], [2.14, 13.22, 24.7], [1.82, 10.38, 25.42], [2.37, 14.25, 25.49], [0.21, 15.24, 44.24], [1.95, 15.24, 44.46], [2.47, 13.71, 43.62], [4.34, 13.71, 43.53], [0.1, 13.71, 41.7], [1.96, 13.71, 41.75], [2.48, 12.19, 40.82], [4.35, 12.18, 40.81], [0.09, 15.24, 39.01], [1.96, 15.24, 39.02], [2.49, 13.71, 38.09], [4.36, 13.71, 38.08], [0.09, 13.71, 36.28], [1.96, 13.71, 36.29], [2.49, 12.19, 35.36], [4.36, 12.19, 35.35], [0.09, 15.24, 33.55], [1.96, 15.24, 33.56], [2.49, 13.71, 32.63], [4.36, 13.71, 32.62], [0.09, 13.69, 30.82], [1.96, 13.69, 30.82], [2.5, 12.18, 29.87], [4.38, 12.18, 29.86], [0.08, -0.03, 28.16], [1.94, -0.01, 28.17], [2.61, 13.79, 27.3], [4.42, 13.77, 27.2], [0.21, 3.01, 44.24], [1.95, 3.01, 44.46], [2.47, 1.49, 43.62], [4.34, 1.48, 43.53], [0.1, 1.49, 41.7], [1.96, 1.49, 41.75], [2.48, 15.24, 40.82], [4.35, 15.24, 40.81], [0.09, 3.01, 39.01], [1.96, 3.02, 39.02], [2.49, 1.49, 38.09], [4.36, 1.49, 38.08], [0.09, 1.49, 36.28], [1.96, 1.49, 36.29], [2.49, 15.24, 35.36], [4.36, 15.24, 35.35], [0.09, 3.01, 33.55], [1.96, 3.02, 33.56], [2.49, 1.49, 32.63], [4.36, 1.49, 32.62], [0.08, 1.49, 30.84], [1.94, 1.49, 30.86], [2.49, 15.25, 29.95], [4.35, 15.24, 29.96], [0.03, 2.97, 28.11], [1.89, 3.03, 28.2], [2.5, 1.53, 27.34], [4.3, 1.45, 27.23], [0.21, 6.07, 44.24], [1.95, 6.07, 44.46], [2.47, 4.54, 43.62], [4.34, 4.54, 43.53], [0.1, 4.54, 41.7], [1.96, 4.54, 41.75], [2.48, 3.01, 40.82], [4.35, 3.01, 40.81], [0.09, 6.07, 39.01], [1.96, 6.07, 39.02], [2.49, 4.54, 38.09], [4.36, 4.54, 38.08], [0.09, 4.54, 36.28], [1.96, 4.54, 36.29], [2.49, 3.02, 35.36], [4.36, 3.01, 35.35], [0.09, 6.07, 33.55], [1.96, 6.07, 33.56], [2.49, 4.54, 32.63], [4.36, 4.54, 32.62], [0.08, 4.56, 30.82], [1.95, 4.56, 30.85], [2.48, 3.02, 29.96], [4.33, 3.02, 29.93], [0.08, 6.03, 28.0], [1.95, 6.05, 28.12], [2.5, 4.49, 27.32], [4.31, 4.46, 27.09], [0.21, 9.13, 44.24], [1.95, 9.13, 44.46], [2.47, 7.6, 43.62], [4.34, 7.6, 43.53], [0.1, 7.6, 41.7], [1.96, 7.6, 41.75], [2.48, 6.07, 40.82], [4.35, 6.07, 40.81], [0.09, 9.13, 39.01], [1.96, 9.13, 39.02], [2.49, 7.6, 38.09], [4.36, 7.6, 38.08], [0.09, 7.6, 36.28], [1.96, 7.6, 36.29], [2.49, 6.07, 35.36], [4.36, 6.07, 35.35], [0.09, 9.13, 33.55], [1.96, 9.13, 33.56], [2.49, 7.6, 32.63], [4.36, 7.6, 32.62], [0.09, 7.61, 30.78], [1.96, 7.61, 30.81], [2.49, 6.07, 29.92], [4.36, 6.07, 29.85], [0.09, 9.15, 27.95], [1.98, 9.09, 28.01], [2.59, 7.52, 27.24], [4.4, 7.57, 27.07], [0.21, 12.18, 44.24], [1.95, 12.18, 44.46], [2.47, 10.66, 43.62], [4.34, 10.66, 43.53], [0.1, 10.66, 41.7], [1.96, 10.66, 41.75], [2.48, 9.13, 40.82], [4.35, 9.13, 40.81], [0.09, 12.19, 39.01], [1.96, 12.19, 39.02], [2.49, 10.66, 38.09], [4.36, 10.66, 38.08], [0.09, 10.66, 36.28], [1.96, 10.66, 36.29], [2.49, 9.13, 35.36], [4.36, 9.13, 35.35], [0.09, 12.19, 33.55], [1.96, 12.19, 33.56], [2.49, 10.66, 32.63], [4.36, 10.66, 32.62], [0.09, 10.65, 30.79], [1.97, 10.64, 30.8], [2.5, 9.12, 29.86], [4.38, 9.13, 29.81], [0.1, 12.22, 28.02], [1.98, 12.2, 28.02], [2.55, 10.65, 27.17], [4.37, 10.72, 27.06]], "largest_force_eV_per_A": 0.241}, "notes_on_the_results": {"warnings": ["The joined cell has rearranged, moving an atom of O in CaMgC₂O₆ by 1.4 Å, and another search could end elsewhere."]}, "run_times": ["structure search with the learned potential PET-MAD and D3 (280 atoms): 1,309 s on 16 vCPUs (AMD EPYC).", "r²SCAN+rVV10 potentials and edges of a bulk crystal in our DFT code, 2 runs (4 to 10 atoms): 4 to 6 s each on 16 vCPUs (AMD EPYC).", "HSE06 band edges of a bulk crystal in our DFT code, 2 runs (4 to 10 atoms): 7 to 8 s each on 16 vCPUs (Intel Xeon).", "r²SCAN+rVV10 relaxation of a slab in our DFT code, 3 runs (140 to 280 atoms): 64 to 3,246 s each on 16 vCPUs (AMD EPYC, Intel Xeon).", "r²SCAN+rVV10 single point of a slab in our DFT code, 3 runs (140 to 280 atoms): 43 to 415 s each on 16 vCPUs (AMD EPYC, Intel Xeon)."]}